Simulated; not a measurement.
{"formula": "Sn4I7Br", "space_group": "P3m1", "property": "orbital make-up of the electronic states", "method": {"name": "r²SCAN+rVV10, with Löwdin's projections of the states", "program": "our DFT code", "known_error": "In our tests on 61 crystals, our DFT code and VASP agreed within 0.05 eV on a centre and 1 point on a share nine times in ten, but another choice of orbitals often changes a share by 10 to 60% of itself, and typically moves a centre by 0.1 eV, or by 0.3 for an early metal's d and 0.7 for a metal's p."}, "notes": ["Our DFT code projects the states on free atoms' orbitals, made orthogonal by Löwdin's method, and our own script averages over energy, so counts and shares are approximate.", "A shell's centre is the mean energy of the middle 80% of its filled states, over all its element's atoms, and its marks are the means around their 10% and 90% points. Its count includes its share of the bonds, so a formally empty shell has one too.", "Energies are from the valence-band top, and states are counted down to −17 eV. A shell may have gaps between its marks, so its centre is a mean and needn't be a level. Weight in a distant band can pull a mark far out, and the centre too.", "The shares of the highest filled and the lowest empty state are means over any states that are degenerate with them. Those within 0.3 eV can differ, since a flatter band nearby can outweigh that state.", "The rest of the states lies in shells that aren't named, such as most elements' outer s, or in no orbital, as between the atoms.", "These states are calculated without spin–orbit coupling, which would split Br 4p, I 5p and Sn 5p.", "The remaining notes are on the crystal's structure and ground state.", "The gap of a halide in r²SCAN+rVV10 is typically 25 to 35% too narrow, by our tests.", "With spin–orbit coupling a gap in r²SCAN+rVV10 is usually too narrow, so it needn't be nearer the real one than the gap without."], "values": {"filled_shells": {"Sn 5s": {"electrons_per_atom": 2.0, "centre_eV": -5.5, "lower_mark_eV": -7.7, "upper_mark_eV": -0.5}, "Sn 5p": {"electrons_per_atom": 1.6, "centre_eV": null, "lower_mark_eV": null, "upper_mark_eV": -2.1}, "I 5p": {"electrons_per_atom": 5.2, "centre_eV": -2.22, "lower_mark_eV": -4.2, "upper_mark_eV": -0.8}, "Br 4p": {"electrons_per_atom": 5.3, "centre_eV": -2.87, "lower_mark_eV": -4.6, "upper_mark_eV": -1.2}}, "shares_within_0.3_eV_of_the_valence_band_top_percent": {"I 5p": 72, "Sn 5s": 24, "Sn 5p": 1, "Br 4p": 1, "the rest": 1}, "shares_within_0.3_eV_of_the_conduction_band_bottom_percent": {"Sn 5p": 79, "I 5p": 8, "Br 4p": 1, "Sn 5s": 1, "the rest": 12}, "shares_of_the_highest_filled_state_percent": {"I 5p": 70, "Sn 5s": 25, "Br 4p": 2, "the rest": 3}, "shares_of_the_lowest_empty_state_percent": {"Sn 5p": 80, "I 5p": 5, "Sn 5s": 1, "the rest": 14}}, "structure": {"cell": {"a": 4.456, "c": 27.732}, "sites": [["Sn", "1a", 0, 0, 0], ["Sn", "1a", 0, 0, 0.2549], ["Sn", "1b", "1/3", "2/3", 0.4909], ["Sn", "1b", "1/3", "2/3", 0.7452], ["I", "1a", 0, 0, 0.5585], ["I", "1a", 0, 0, 0.8128], ["I", "1b", "1/3", "2/3", 0.0676], ["I", "1c", "2/3", "1/3", 0.187], ["I", "1c", "2/3", "1/3", 0.4236], ["I", "1c", "2/3", "1/3", 0.6778], ["I", "1c", "2/3", "1/3", 0.9326], ["Br", "1b", "1/3", "2/3", 0.3112]], "relaxed_in": "r²SCAN+rVV10", "starting_structure": "a guess, made by putting other elements into another crystal's structure, and relaxing or resizing it with learned potentials"}, "ground_state": {"method": "r²SCAN+rVV10", "program": "our DFT code", "energy_above_hull_meV_per_atom": 10, "magnetic_order": "none"}, "notes_on_the_results": {"notes": ["Part of Sn 5p lies far down, among the s bands, which pull its lower mark down to −11.5 eV, and can pull its centre too, which comes out at −3.87 eV, so neither is given as a value."]}, "run_times": {"this_property": ["Our DFT code, r²SCAN+rVV10 single point with density of states (12 atoms, 147 k-points, 588-point k-mesh for the density of states): 49 s on 16 vCPUs (AMD EPYC)."]}}